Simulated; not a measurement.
{"material": "Fm-3m PbF₂(111) on P4/nmm ThOTe(001)", "family": "junctions of semiconductors and insulators", "design": {"substrate": "ThOTe", "film": "PbF2", "fit": 1}, "method": "One abrupt interface between two stoichiometric slabs in vacuum, at 0 K, with the film strained to the substrate. Indices are on the axes of each space group's standard setting. Each crystal was relaxed beforehand in r²SCAN+rVV10 in VASP. The learned potential PET-MAD ranked its faces and endings, and with D3 chose the arrangement, and but for magnetic metals and some other magnets set the film's thinning and inner displacements and each slab's far face, which DFT holds as they are. r²SCAN+rVV10 in our DFT code (PAW, 480 eV, dipole correction) relaxed up to 6 Å on each side of the interface, and the same atoms of each slab alone, for up to three pairs of endings. The values are those of the pair with the highest work of separation less the cost of its two cuts, which is the potential's less what the bare slabs gain in DFT. Band edges are those of the unstrained bulk crystals in HSE06, plus any spin–orbit shift, lined up by the atoms' potentials in each slab's middle, and followed to the interface along any field there. The spin–orbit shifts of PbF₂ are HSE06's own, on that build. They're how far the whole zone's edges move, against the mean potential, when the coupling is turned on. The spin–orbit shifts of ThOTe are from r²SCAN in VASP.", "check_against_measurements": {"summary": "The valence offsets were compared with published measurements on 103 pairs, whatever face was measured, and the conduction offsets on 40, many of them derived from measured gaps. They were 0.91 and 0.93 eV off (root mean square). Half of the valence offsets were within 0.38 eV, but 19 missed by over 1 eV, and the worst by 3.9 eV. Sorted afterwards, those with a face that is said to be made neutral by a partly filled plane, or with a warning of a field, did no better than predicting no change, and those with a gap of over 6 eV were about 1.2 eV off. The work and the dipole are unchecked. About a fifth of the library was added after this comparison: most of its magnets, ordered alloys and semimetals, every crystal of over 24 atoms, and those with Pr, Nd or a noble gas.", "properties": {"valence offset": {"bar": "missed, with a mean error in a change of 0.92 eV, against a bar of 0.35 and 1.76 for predicting no change", "least_change_taken_as_resolved": "0.95 eV"}, "conduction offset": {"bar": "missed, with a mean error in a change of 0.70 eV, against a bar of 0.35 and 1.42 for predicting no change", "least_change_taken_as_resolved": "0.95 eV"}}}, "known_limit": "Our DFT code often warns that a k-mesh, which is shifted off Γ, lacks the crystal's symmetry. For 107 bulk crystals with that warning, the HSE06 gaps were within 0.1 eV of VASP's. Its effect on the slabs is untested.", "warnings": ["Nothing tests how far the two crystals would react in time, or whether this interface could be grown. Other faces, endings or oxygen contents can give very different values."], "caution": "Some of these results are doubtful; see the notes after them.", "substrate": {"formula": "ThOTe", "space_group": "P4/nmm", "lattice_lengths_A": [4.131, 4.131, 7.666], "face": "(001)", "cells_in_the_ending": 1, "outer_planes_before_relaxing": "Te, Th at 1.5 Å, O₂ at 2.8 Å", "on_the_relaxed_bare_face": "each element's outermost atom lies at a depth of 0.0 Å for Te, 1.6 Å for Th and 2.9 Å for O", "hse06_gap_eV": 0.54, "r2scan_rvv10_gap_without_spin_orbit_coupling_eV": 0.61, "spin_orbit_coupling_included": true, "bare_ionisation_energy_eV": 5.44, "bare_electron_affinity_eV": 4.9}, "film": {"formula": "PbF2", "space_group": "Fm-3m", "lattice_lengths_A": [5.894, 5.894, 5.894], "face": "(111)", "cells_in_the_ending": 1, "outer_planes_before_relaxing": "F, Pb at 0.9 Å, F at 1.7 Å", "on_the_relaxed_bare_face": "each element's outermost atom lies at a depth of 0.0 Å for F and 0.8 Å for Pb", "note": "The lattice lengths are the unstrained crystal's, and the bare levels the strained film's.", "hse06_gap_eV": 5.32, "r2scan_rvv10_gap_without_spin_orbit_coupling_eV": 4.88, "spin_orbit_coupling_included": true, "bare_ionisation_energy_eV": 7.8, "bare_electron_affinity_eV": 2.48}, "fit": "6 cells of PbF₂(111) on 5 of ThOTe(001), with [10-1] along [100], in 85.3 Å² and 198 atoms; the film is strained by −0.9% and −4.6% in the plane and +3.3% along its normal", "values": {"valence_offset_eV": -3.1, "conduction_offset_eV": 1.68, "work_of_separation_J_per_m2": 0.55, "shortest_distance_across_A": 2.18, "interface_dipole_eV": -0.74, "alignment": "straddling (type I), with the lower conduction edge in ThOTe and the higher valence edge in ThOTe"}, "standard_errors": {}, "definitions": {"valence_offset_eV": "The film's valence edge less the substrate's.", "conduction_offset_eV": "The film's conduction edge less the substrate's.", "work_of_separation_J_per_m2": "The energy to part the interface into two relaxed slabs, with the film still strained.", "shortest_distance_across_A": "The shortest distance between an atom of the substrate and one of the film.", "interface_dipole_eV": "How far joining raises the film's levels against the substrate's, from where a common vacuum level puts them."}, "search": ["the learned potential PET-MAD, with D3's dispersion, relaxed 32 placings, and has a work of separation of 0.54 J/m² for this one", "ThOTe ends, before relaxing and in one cell of its face, in Te, Th at 1.5 Å, O₂ at 2.8 Å", "PbF₂ ends, before relaxing and in one cell of its face, in F, Pb at 0.9 Å, F at 1.7 Å"], "other_endings": [], "bonding": "shortest distance across 2.18 Å (F–Th, the film's atom first); contacts within 1.17 times their covalent radii and 0.7 Å of both atoms' shortest: F–Th 2.3 per nm² at 2.18–2.20 Å, Pb–Te 2.3 per nm² at 3.21–3.29 Å", "structure": {"cell_A": [[4.131, 0.0, 0.0], [0.0, 20.654, 0.0], [0.0, 0.0, 56.0]], "symbols": "Te Th O O Th Te Te Th O O Th Te Te Th O O Th Te Te Th O O Th Te Te Th O O Th Te Te Th O O Th Te Te Th O O Th Te Te Th O O Th Te Te Th O O Th Te Te Th O O Th Te Te Th O O Th Te Te Th O O Th Te Te Th O O Th Te Te Th O O Th Te Te Th O O Th Te F Pb F F Pb F F Pb F F Pb F F Pb F F Pb F F Pb F F Pb F F Pb F F Pb F F Pb F F Pb F F Pb F F Pb F F Pb F F Pb F F Pb F F Pb F F Pb F F Pb F F Pb F F Pb F F Pb F F Pb F F Pb F F Pb F F Pb F F Pb F F Pb F F Pb F F Pb F F Pb F F Pb F F Pb F F Pb F F Pb F", "substrate_atoms": 90, "positions_from_the_learned_potential_A": [[2.06, 0.0, 6.87], [4.13, 2.06, 8.42], [4.13, 20.65, 9.66], [2.06, 2.07, 9.66], [2.06, 0.0, 10.93], [0.0, 2.07, 12.4], [2.07, 0.0, 14.53], [0.0, 2.07, 16.02], [0.0, 0.0, 17.3], [2.07, 2.07, 17.3], [2.07, 0.0, 18.58], [0.0, 2.07, 20.07], [2.07, 0.0, 22.19], [4.13, 2.11, 23.73], [4.13, 20.64, 24.9], [2.06, 2.07, 24.97], [2.07, 20.64, 26.12], [0.0, 1.85, 27.76], [2.06, 4.13, 6.87], [4.13, 6.2, 8.42], [4.13, 4.13, 9.66], [2.06, 6.2, 9.66], [2.06, 4.13, 10.93], [0.0, 6.2, 12.4], [2.07, 4.13, 14.53], [0.0, 6.2, 16.02], [0.0, 4.13, 17.3], [2.07, 6.2, 17.3], [2.07, 4.13, 18.58], [0.0, 6.2, 20.07], [2.07, 4.13, 22.19], [4.13, 6.15, 23.7], [0.0, 4.12, 25.05], [2.07, 6.15, 24.99], [2.07, 4.12, 26.37], [0.0, 6.41, 27.81], [2.06, 8.26, 6.87], [4.13, 10.33, 8.42], [4.13, 8.26, 9.66], [2.06, 10.33, 9.66], [2.06, 8.26, 10.93], [0.0, 10.33, 12.4], [2.07, 8.26, 14.53], [0.0, 10.33, 16.02], [0.0, 8.26, 17.3], [2.07, 10.33, 17.3], [2.07, 8.26, 18.58], [0.0, 10.33, 20.07], [2.07, 8.26, 22.19], [4.13, 10.36, 23.7], [0.0, 8.23, 24.87], [2.06, 10.37, 24.91], [2.07, 8.26, 26.1], [0.01, 10.2, 27.59], [2.06, 12.39, 6.87], [4.13, 14.46, 8.42], [4.13, 12.39, 9.66], [2.06, 14.46, 9.66], [2.06, 12.39, 10.93], [0.0, 14.46, 12.4], [2.07, 12.39, 14.53], [0.0, 14.46, 16.02], [0.0, 12.39, 17.3], [2.07, 14.46, 17.3], [2.07, 12.39, 18.58], [0.0, 14.46, 20.07], [2.07, 12.39, 22.19], [4.13, 14.43, 23.7], [0.0, 12.45, 25.0], [2.07, 14.48, 24.98], [2.06, 12.41, 26.3], [0.0, 14.69, 27.84], [2.06, 16.52, 6.87], [4.13, 18.59, 8.42], [4.13, 16.52, 9.66], [2.06, 18.59, 9.66], [2.06, 16.52, 10.93], [0.0, 18.59, 12.4], [2.07, 16.52, 14.53], [0.0, 18.59, 16.02], [0.0, 16.52, 17.3], [2.07, 18.59, 17.3], [2.07, 16.52, 18.58], [0.0, 18.59, 20.07], [2.07, 16.52, 22.19], [4.13, 18.58, 23.61], [0.0, 16.53, 24.93], [2.06, 18.58, 24.92], [2.07, 16.55, 26.15], [4.13, 18.61, 27.77], [4.12, 10.15, 49.13], [2.05, 9.02, 48.33], [4.11, 7.9, 47.34], [2.05, 8.99, 45.79], [4.11, 7.87, 44.82], [4.11, 10.19, 43.88], [4.11, 7.86, 42.2], [4.11, 10.17, 41.29], [2.04, 9.05, 40.37], [4.11, 10.15, 38.69], [2.04, 9.02, 37.77], [4.11, 7.9, 36.85], [2.04, 9.0, 35.17], [4.11, 7.89, 34.33], [4.12, 10.1, 33.27], [4.11, 7.79, 31.46], [4.09, 10.22, 30.86], [2.02, 9.05, 30.16], [2.05, 6.71, 49.13], [4.11, 5.58, 48.33], [2.05, 4.46, 47.34], [4.11, 5.55, 45.79], [2.04, 4.43, 44.82], [2.04, 6.75, 43.88], [2.04, 4.41, 42.2], [2.04, 6.73, 41.29], [4.11, 5.6, 40.37], [2.04, 6.71, 38.69], [4.11, 5.58, 37.77], [2.04, 4.46, 36.85], [4.11, 5.56, 35.17], [2.04, 4.45, 34.27], [2.06, 6.94, 33.17], [2.05, 4.59, 31.8], [2.05, 6.79, 30.72], [2.06, 4.2, 28.55], [4.12, 3.27, 49.13], [2.05, 2.13, 48.33], [4.11, 1.02, 47.34], [2.05, 2.11, 45.79], [4.11, 0.99, 44.82], [4.11, 3.31, 43.88], [4.11, 0.97, 42.2], [4.11, 3.28, 41.29], [2.04, 2.16, 40.37], [4.11, 3.27, 38.69], [2.04, 2.14, 37.77], [4.11, 1.01, 36.85], [2.04, 2.12, 35.17], [4.11, 1.01, 34.25], [4.11, 3.34, 33.34], [4.12, 1.24, 31.69], [4.1, 3.34, 30.76], [2.05, 2.22, 30.46], [2.05, 20.48, 49.13], [4.11, 19.35, 48.33], [2.05, 18.23, 47.34], [4.11, 19.32, 45.79], [2.04, 18.2, 44.82], [2.04, 20.52, 43.88], [2.04, 18.18, 42.2], [2.04, 20.5, 41.29], [4.11, 19.37, 40.37], [2.04, 20.48, 38.69], [4.11, 19.35, 37.77], [2.04, 18.23, 36.85], [4.11, 19.33, 35.17], [2.05, 18.18, 34.33], [2.04, 20.56, 33.2], [2.05, 18.13, 31.65], [2.05, 20.53, 30.84], [4.13, 19.38, 31.16], [4.12, 17.04, 49.13], [2.05, 15.9, 48.33], [4.11, 14.79, 47.34], [2.05, 15.88, 45.79], [4.11, 14.76, 44.82], [4.11, 17.08, 43.88], [4.11, 14.74, 42.2], [4.11, 17.05, 41.29], [2.04, 15.93, 40.37], [4.11, 17.03, 38.69], [2.04, 15.91, 37.77], [4.11, 14.78, 36.85], [2.04, 15.89, 35.17], [4.11, 14.69, 34.26], [4.13, 17.12, 33.34], [4.12, 13.4, 31.83], [0.02, 17.07, 31.05], [2.06, 15.63, 31.83], [2.05, 13.6, 49.13], [4.11, 12.46, 48.33], [2.05, 11.34, 47.34], [4.11, 12.44, 45.79], [2.04, 11.31, 44.82], [2.04, 13.64, 43.88], [2.04, 11.3, 42.2], [2.04, 13.61, 41.29], [4.11, 12.49, 40.37], [2.04, 13.59, 38.69], [4.11, 12.46, 37.77], [2.04, 11.34, 36.85], [4.11, 12.44, 35.17], [2.05, 11.33, 34.31], [2.05, 13.56, 33.56], [2.03, 11.38, 31.7], [2.05, 13.6, 30.8], [2.07, 12.3, 28.5]], "relaxed_positions_A": [[2.06, 0.0, 6.87], [4.13, 2.06, 8.42], [4.13, 20.65, 9.66], [2.06, 2.07, 9.66], [2.06, 0.0, 10.93], [0.0, 2.07, 12.4], [2.07, 0.0, 14.53], [0.0, 2.07, 16.02], [0.0, 0.0, 17.3], [2.07, 2.07, 17.3], [2.07, 0.0, 18.58], [0.0, 2.07, 20.07], [2.07, 0.0, 22.19], [4.13, 2.1, 23.72], [4.13, 20.62, 24.93], [2.06, 2.05, 24.98], [2.06, 20.62, 26.15], [-0.0, 1.84, 27.79], [2.06, 4.13, 6.87], [4.13, 6.2, 8.42], [4.13, 4.13, 9.66], [2.06, 6.2, 9.66], [2.06, 4.13, 10.93], [0.0, 6.2, 12.4], [2.07, 4.13, 14.53], [0.0, 6.2, 16.02], [0.0, 4.13, 17.3], [2.07, 6.2, 17.3], [2.07, 4.13, 18.58], [0.0, 6.2, 20.07], [2.07, 4.13, 22.19], [4.13, 6.15, 23.69], [-0.0, 4.12, 25.05], [2.07, 6.16, 24.98], [2.06, 4.12, 26.4], [-0.0, 6.39, 27.83], [2.06, 8.26, 6.87], [4.13, 10.33, 8.42], [4.13, 8.26, 9.66], [2.06, 10.33, 9.66], [2.06, 8.26, 10.93], [0.0, 10.33, 12.4], [2.07, 8.26, 14.53], [0.0, 10.33, 16.02], [0.0, 8.26, 17.3], [2.07, 10.33, 17.3], [2.07, 8.26, 18.58], [0.0, 10.33, 20.07], [2.07, 8.26, 22.19], [4.13, 10.36, 23.69], [-0.0, 8.22, 24.88], [2.07, 10.35, 24.92], [2.06, 8.25, 26.11], [-0.0, 10.18, 27.62], [2.06, 12.39, 6.87], [4.13, 14.46, 8.42], [4.13, 12.39, 9.66], [2.06, 14.46, 9.66], [2.06, 12.39, 10.93], [0.0, 14.46, 12.4], [2.07, 12.39, 14.53], [0.0, 14.46, 16.02], [0.0, 12.39, 17.3], [2.07, 14.46, 17.3], [2.07, 12.39, 18.58], [0.0, 14.46, 20.07], [2.07, 12.39, 22.19], [4.13, 14.43, 23.7], [-0.0, 12.44, 25.01], [2.07, 14.49, 24.99], [2.06, 12.4, 26.35], [-0.0, 14.67, 27.86], [2.06, 16.52, 6.87], [4.13, 18.59, 8.42], [4.13, 16.52, 9.66], [2.06, 18.59, 9.66], [2.06, 16.52, 10.93], [0.0, 18.59, 12.4], [2.07, 16.52, 14.53], [0.0, 18.59, 16.02], [0.0, 16.52, 17.3], [2.07, 18.59, 17.3], [2.07, 16.52, 18.58], [0.0, 18.59, 20.07], [2.07, 16.52, 22.19], [4.13, 18.58, 23.6], [-0.0, 16.54, 24.94], [2.07, 18.58, 24.93], [2.06, 16.54, 26.16], [4.13, 18.6, 27.83], [4.13, 10.19, 49.09], [2.06, 9.06, 48.29], [4.12, 7.94, 47.3], [2.06, 9.03, 45.75], [4.12, 7.91, 44.78], [4.12, 10.23, 43.84], [4.12, 7.89, 42.17], [4.12, 10.21, 41.25], [2.05, 9.08, 40.33], [4.12, 10.19, 38.65], [2.05, 9.06, 37.74], [4.12, 7.94, 36.81], [2.05, 9.04, 35.14], [4.12, 7.92, 34.25], [4.12, 10.17, 33.27], [4.12, 7.82, 31.49], [4.12, 10.29, 30.83], [2.05, 9.12, 30.33], [2.06, 6.75, 49.09], [4.12, 5.62, 48.29], [2.06, 4.5, 47.3], [4.12, 5.59, 45.75], [2.05, 4.47, 44.78], [2.05, 6.79, 43.84], [2.05, 4.45, 42.17], [2.05, 6.77, 41.25], [4.12, 5.64, 40.33], [2.05, 6.75, 38.65], [4.12, 5.62, 37.74], [2.05, 4.5, 36.81], [4.12, 5.6, 35.14], [2.05, 4.48, 34.2], [2.06, 6.96, 33.15], [2.05, 4.65, 31.78], [2.05, 6.82, 30.7], [2.06, 4.16, 28.58], [4.13, 3.31, 49.09], [2.06, 2.17, 48.29], [4.12, 1.06, 47.3], [2.06, 2.15, 45.75], [4.12, 1.03, 44.78], [4.12, 3.35, 43.84], [4.12, 1.01, 42.17], [4.12, 3.32, 41.25], [2.05, 2.2, 40.33], [4.12, 3.3, 38.65], [2.05, 2.18, 37.74], [4.12, 1.05, 36.81], [2.05, 2.16, 35.14], [4.12, 1.06, 34.16], [4.12, 3.38, 33.29], [4.12, 1.27, 31.67], [4.12, 3.4, 30.69], [2.06, 2.29, 30.6], [2.06, 20.52, 49.09], [4.12, 19.39, 48.29], [2.06, 18.27, 47.3], [4.12, 19.36, 45.75], [2.05, 18.24, 44.78], [2.05, 20.56, 43.84], [2.05, 18.22, 42.17], [2.05, 20.54, 41.25], [4.12, 19.41, 40.33], [2.05, 20.52, 38.65], [4.12, 19.39, 37.74], [2.05, 18.26, 36.81], [4.12, 19.37, 35.14], [2.05, 18.22, 34.25], [2.05, 20.62, 33.15], [2.05, 18.13, 31.55], [2.05, 20.56, 30.82], [4.12, 19.42, 31.38], [4.13, 17.08, 49.09], [2.06, 15.94, 48.29], [4.12, 14.83, 47.3], [2.06, 15.92, 45.75], [4.12, 14.8, 44.78], [4.12, 17.12, 43.84], [4.12, 14.78, 42.17], [4.12, 17.09, 41.25], [2.05, 15.97, 40.33], [4.12, 17.07, 38.65], [2.05, 15.95, 37.74], [4.12, 14.82, 36.81], [2.05, 15.93, 35.14], [4.12, 14.75, 34.17], [4.12, 17.19, 33.32], [4.12, 13.49, 31.83], [-0.01, 17.13, 31.01], [2.05, 15.68, 31.93], [2.06, 13.64, 49.09], [4.12, 12.5, 48.29], [2.06, 11.38, 47.3], [4.12, 12.48, 45.75], [2.05, 11.35, 44.78], [2.05, 13.67, 43.84], [2.05, 11.34, 42.17], [2.05, 13.65, 41.25], [4.12, 12.53, 40.33], [2.05, 13.63, 38.65], [4.12, 12.5, 37.74], [2.05, 11.38, 36.81], [4.12, 12.48, 35.14], [2.05, 11.37, 34.24], [2.06, 13.6, 33.56], [2.05, 11.5, 31.68], [2.05, 13.7, 30.78], [2.07, 12.28, 28.54]], "largest_force_eV_per_A": 0.089}, "notes_on_the_results": {"warnings": ["The joined cell has rearranged, moving an atom of F in PbF₂ by 2.8 Å, and another search could end elsewhere.", "The crystals have begun to react or mix, and the values include that. These atoms have lost at least half of their shortest bonds to their own crystal, and are bonded to the other: 1 F of PbF₂ (from Pb to Th).", "The comparison with measurements had no search of the whole zone, and took every spin–orbit shift from r²SCAN, so it doesn't test how the edges of PbF₂ are found here."]}, "run_times": ["structure search with the learned potential PET-MAD and D3 (198 atoms): 410 s on 16 vCPUs (Intel Xeon).", "r²SCAN+rVV10 potentials and edges of a bulk crystal in our DFT code, 2 runs (3 to 6 atoms): 5 s each on 16 vCPUs (AMD EPYC).", "HSE06 band edges of a bulk crystal in our DFT code, 2 runs (3 to 6 atoms): 6 to 14 s each on 16 vCPUs (AMD EPYC).", "r²SCAN+rVV10 relaxation of a slab in our DFT code, 3 runs (90 to 198 atoms): 167 to 2,581 s each on 16 vCPUs (AMD EPYC).", "r²SCAN+rVV10 single point of a slab in our DFT code (198 atoms): 294 s on 60 vCPUs (Intel Xeon).", "r²SCAN+rVV10 single point of a slab in our DFT code, 2 runs (90 to 108 atoms): 91 to 100 s each on 16 vCPUs (AMD EPYC).", "HSE06 band edges of ThOTe, at listed points and over the zone, in our DFT code (6 atoms): 16 s on 16 vCPUs (Intel Xeon).", "HSE06 band edges of PbF₂, at listed points and over the zone, in our DFT code (3 atoms): 8 s on 16 vCPUs (AMD EPYC).", "HSE06 band edges of PbF₂ over the zone, without and with spin–orbit coupling, each started from r²SCAN, in our DFT code (3 atoms): 28 s on 16 vCPUs (Intel Xeon)."]}